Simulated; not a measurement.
{"formula": "Y2VPd9", "space_group": "P4/mmm", "property": "Bader charges", "method": {"name": "r²SCAN, with Bader's analysis of the density", "program": "our DFT code", "known_error": "In our tests on over 100 crystals, our DFT code's and VASP's mean charges of an element differed by 0.01 e in the median, and by about 0.3 e at most, in perchlorates, where our DFT code's match a calculation with all the electrons."}, "notes": ["Sites are numbered by element in the order of the structure's list, and are given only where an element's atoms differ by 0.05 e or more.", "A Bader charge is not an oxidation state: in a salt it's usually smaller, and in an alloy it also counts how the atoms share the space.", "Our own script averages the atoms' charges, and gives any maximum of the density on a bond between two like atoms of a non-metal or metalloid to those atoms.", "Electrons between the atoms, as in an electride, count as an atom's unless the density has a maximum there.", "The remaining notes are on the crystal's structure and ground state.", "r²SCAN can give a metal moments that are too large, or that the real one lacks, and can choose the wrong order."], "structure": {"cell": {"a": 4.024, "c": 12.055}, "sites": [["Y", "2g", 0, 0, 0.3285], ["V", "1a", 0, 0, 0], ["Pd", "1c", 0.5, 0.5, 0], ["Pd", "2e", 0, 0.5, 0.5], ["Pd", "2h", 0.5, 0.5, 0.3256], ["Pd", "4i", 0, 0.5, 0.1509]], "relaxed_in": "r²SCAN", "starting_structure": "a guess, made by putting other elements into a known structure and scaling its cell"}, "values": {"mean_charges_e": {"Y": 1.73, "V": 1.28, "Pd": -0.53}, "charges_of_unlike_sites_e": {"Pd1": -0.34, "Pd2": -0.57, "Pd3": -0.61, "Pd4": -0.51}, "mean_basin_volumes_Å3": {"Y": 13.1, "V": 10.3, "Pd": 17.6}}, "ground_state": {"method": "r²SCAN", "program": "our DFT code", "energy_above_hull_meV_per_atom": 9, "magnetic_order": "antiferromagnetic"}, "run_times": {"this_property": ["Our DFT code, r²SCAN single point with Bader charges (24 atoms, 243 k-points, spin-polarised): 87 s on 16 vCPUs (AMD EPYC)."]}}